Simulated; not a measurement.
{"property": "nucleation of a metal on a surface: a small cluster, flat against heaped", "metal": "Al", "atoms": 6, "substrate": "monolayer MoSe₂", "series": ["Al clusters on monolayer MoSe₂, by the number of atoms", "Clusters of 6 atoms on monolayer MoSe₂, by the metal", "Clusters of 6 Al atoms, by the substrate"], "slab": "It's one free-standing layer. Its cell has 48 atoms.", "method": "Plane-wave PAW DFT, with a dipole correction, a 2×2 k-mesh and 0.03 eV of Gaussian smearing, from which the energies are extrapolated to none. r²SCAN+rVV10 (cutoff 450 eV) chose the structures. PBEsol (420 eV) and rev-vdW-DF2 (420 eV) relaxed those again wherever they give a value, with no wider search. Each of these has its own lattice constant. HSE06+D3(BJ) (420 eV) gives single points on r²SCAN+rVV10's structures. In the DFT code each final energy had a search for lower electronic states with collinear spins, which doesn't try every magnetic order. There is no spin–orbit, zero-point or thermal term, and no vibrations were calculated. The free atom is in each method's lowest state, which needn't be the real atom's.", "search": "The learned potentials PET-MAD-S v1.6.0 and PET-OMat-S v1.0.0 (with D3) and a third one relaxed 490 random, grown and altered starts, and any that split or came within 4.3 Å of its periodic image was dropped. r²SCAN+rVV10 at 450 eV on a 1×1 k-mesh shifted off Γ began to relax 21 of their low structures, and went on with 7, of which 4 had the full settings. A potential also chose some of the relaxations' steps, but every structure here ends on DFT's own forces (at most 0.06 eV/Å, or 0.08 in the other relaxed methods).", "definitions": "A cluster is heaped if an atom sits on top of others, or stands over 1.2 Å above one and clearly further from the slab, so an upright one counts. Any other is called flat, and can be tilted, puckered or even three-dimensional. Either may be a saddle. One under which a bond of the slab has parted counts apart, as reacted. Reactions, alloying and defects weren't searched for. But for their difference, the energies are of the lower of flat and heaped, and a positive binding is a gain.", "known_errors": "This method missed our own marks against measurements. In r²SCAN+rVV10, dimers' binding on metals had a median error of 47% (0.09 eV; always guessing the measured median gives 34%), too strong in 6 of 14, with the right sign in 10 of 11 changes over 0.1 eV. Lone atoms' binding, nearly all on metals, had a median error of 26% (0.53 eV; always guessing the measured median gives 15%), too strong in 21 of 26, with the right sign in 48 of 62 changes over 0.1 eV. Whether the flat cluster of six is the lower gave the observed wetting in 50 of 59 pairs, and wrongly said 'wets' in 9 and 'does not wet' in 0, while guessing that metals alone are wetted gets 50. No nitride, silica or passivated face was among these. A search of twice the effort from another seed, on 25 random pairs of this sort, ended over 0.1 eV lower for 8 of 129 structures and as much higher for 1 (by at most 1.2 eV, or 11% of that one's binding against free atoms). It found 6 forms that the first hadn't, and missed 3. With a denser mesh (and a metal one layer thicker) or a wider sheet, the binding per atom of 12 clusters of four against free atoms moved by at most 0.09 eV (2%). Heaped less flat moved by at most 0.11 eV (10% of its mean size), but for one case whose new search missed the lowest heap, by 2.0 eV.", "energies_eV": {"heaped less flat, for the whole cluster (positive if flat is lower)": {"r²SCAN+rVV10": -0.88, "PBEsol": -1.15, "rev-vdW-DF2": -0.74, "HSE06+D3(BJ)": -0.7}, "binding per atom, against lone adatoms": {"r²SCAN+rVV10": 0.99, "PBEsol": 0.98, "rev-vdW-DF2": 0.84, "HSE06+D3(BJ)": 0.75}, "binding of the last atom, against a lone adatom": {"r²SCAN+rVV10": 2.0, "PBEsol": 1.96, "rev-vdW-DF2": 1.63}, "energy per atom over the bulk metal": {"r²SCAN+rVV10": 1.36, "PBEsol": 1.28, "rev-vdW-DF2": 1.14}, "binding per atom, against free atoms": {"r²SCAN+rVV10": 2.38, "PBEsol": 2.52, "rev-vdW-DF2": 2.2, "HSE06+D3(BJ)": 2.41}, "binding against two clusters, of 4 and 2 atoms": {"r²SCAN+rVV10": 2.68, "PBEsol": 2.54, "rev-vdW-DF2": 2.06, "HSE06+D3(BJ)": 2.34}, "binding against two clusters, of 3 and 3 atoms": {"r²SCAN+rVV10": 3.17, "PBEsol": 3.44, "rev-vdW-DF2": 2.8}}, "agreement_on_the_sign": {"heaped less flat, for the whole cluster (positive if flat is lower)": "all 4 methods agree", "binding per atom, against lone adatoms": "all 4 methods agree"}, "structures_in_r²SCAN+rVV10": {"surface_cell_ang": [[13.22, 0.0], [6.61, 11.44]], "flat": {"shape": "planar", "raised_atoms": 0, "distances_between_neighbours_ang": [2.58, 2.59, 2.62, 2.66, 2.68, 2.72, 2.78, 2.91, 3.11], "each_atom's_nearest_in_the_slab_ang": ["Se 2.53", "Se 2.72", "Se 2.62", "Se 2.77", "Se 2.65", "Se 2.65"], "heights_over_the_clean_slab's_highest_atom_but_H_ang": [2.39, 2.52, 2.56, 2.71, 2.56, 2.64], "largest_move_of_a_slab_atom_but_H_ang": 0.11, "bader_charge_e": 1.6, "atoms'_Hirshfeld_moments_muB": [0.2, 0.1, 0.1, 0.1, 0.5, 0.1], "moment_of_the_cell_muB": 2.0, "highest_filled_and_lowest_empty_level_on_the_mesh_from_the_vacuum_eV": [-4.34, -4.12], "binding_within_the_cluster_lifted_off_and_frozen_eV": 11.14, "binding_of_that_frozen_cluster_to_the_slab_eV": 2.27, "distance_to_its_periodic_image_ang": 7.4, "atoms_from_its_middle_ang": ["Al -0.39 0.65 -0.17", "Al 0.98 -1.70 -0.05", "Al -1.62 -1.98 0.00", "Al 2.68 0.26 0.15", "Al 1.48 2.53 -0.01", "Al -3.13 0.24 0.08"], "nearest_slab_atoms_ang": ["Se 0.00 0.40 -2.66", "Se -1.60 -2.46 -2.58", "Se -3.23 0.36 -2.57", "Se 1.66 3.21 -2.57", "Se 1.65 -2.46 -2.57", "Se 3.30 0.37 -2.54"]}, "heaped": {"shape": "three-dimensional", "raised_atoms": 3, "distances_between_neighbours_ang": [2.55, 2.55, 2.55, 2.57, 2.57, 2.58, 2.75, 2.76, 2.76, 2.96, 2.96, 2.98], "each_atom's_nearest_in_the_slab_ang": ["Se 2.77, Se 2.83", "Se 4.42", "Se 4.44", "Se 2.76, Se 2.83", "Se 4.43", "Se 2.77, Se 2.85"], "heights_over_the_clean_slab's_highest_atom_but_H_ang": [2.28, 4.22, 4.26, 2.28, 4.25, 2.3], "largest_move_of_a_slab_atom_but_H_ang": 0.11, "bader_charge_e": 1.17, "atoms'_Hirshfeld_moments_muB": [0.0, 0.0, 0.0, 0.0, 0.0, 0.0], "moment_of_the_cell_muB": 0.0, "highest_filled_and_lowest_empty_level_on_the_mesh_from_the_vacuum_eV": [-4.93, -4.05], "binding_within_the_cluster_lifted_off_and_frozen_eV": 12.45, "binding_of_that_frozen_cluster_to_the_slab_eV": 1.84, "distance_to_its_periodic_image_ang": 10.2, "atoms_from_its_middle_ang": ["Al -1.17 1.25 -0.98", "Al -1.57 -0.36 0.95", "Al 0.46 1.52 0.99", "Al -0.47 -1.64 -0.99", "Al 1.08 -1.17 0.99", "Al 1.67 0.41 -0.96"], "nearest_slab_atoms_ang": ["Se 0.02 0.00 -3.15", "Se -1.64 -2.85 -3.26", "Se -1.63 2.86 -3.26", "Se 3.31 0.00 -3.26", "Se 1.68 -2.86 -3.26", "Se -3.29 -0.01 -3.26", "Se 1.66 2.87 -3.26"]}}, "states_in_HSE06+D3(BJ)": {"flat": {"moment_of_the_cell_muB": 2.0, "highest_filled_and_lowest_empty_level_on_the_mesh_from_the_vacuum_eV": [-4.3, -3.94]}, "heaped": {"moment_of_the_cell_muB": 0.0, "highest_filled_and_lowest_empty_level_on_the_mesh_from_the_vacuum_eV": [-5.01, -3.85]}, "clean slab": {"band_edges_from_the_vacuum_on_a_3x3_mesh_through_Gamma_eV": [-5.72, -3.81]}, "D3's_part_of_heaped_less_flat_which_can_jump_with_coordination_eV": 0.45}, "lone_adatom": {"binding_against_the_free_atom_eV": {"r²SCAN+rVV10": 1.39, "PBEsol": 1.55, "rev-vdW-DF2": 1.36, "HSE06+D3(BJ)": 1.66}, "in_r²SCAN+rVV10": {"each_atom's_nearest_in_the_slab_ang": ["Se 2.60, Se 2.68, Se 2.69"], "heights_over_the_clean_slab's_highest_atom_but_H_ang": [1.8], "largest_move_of_a_slab_atom_but_H_ang": 0.13, "bader_charge_e": 0.93, "atoms'_Hirshfeld_moments_muB": [0.0], "moment_of_the_cell_muB": 1.0, "highest_filled_and_lowest_empty_level_on_the_mesh_from_the_vacuum_eV": [-3.98, -3.74]}}, "free_atom's_unpaired_electrons": {"r²SCAN+rVV10": 1.0, "PBEsol": 1.0, "rev-vdW-DF2": 1.0, "HSE06+D3(BJ)": 1.0}, "bulk_metal_cohesive_energy_eV": {"r²SCAN+rVV10": 3.74, "PBEsol": 3.81, "rev-vdW-DF2": 3.35}, "clean_slab_in_r²SCAN+rVV10": {"band_edges_from_the_vacuum_on_a_3x3_mesh_through_Gamma_eV": [-5.58, -4.01]}, "other_runs": "Those of the lone adatom, the clean slab and the other references are in this pair's record of two atoms, and each smaller cluster's in its own.", "run_times": ["relaxations with a learned potential, and not DFT, 5 runs (54 atoms): 1 to 23 s each on one shared H100.", "search for a cluster's structures on the learned potential PET-MAD-S v1.6.0 (54 atoms): 253 s on 8 vCPUs (AMD EPYC).", "search for a cluster's structures on the learned potential PET-OMat-S v1.0.0 (54 atoms): 245 s on 8 vCPUs (AMD EPYC).", "r²SCAN+rVV10 points of a first look at a cluster, in the DFT code, 7 runs (54 atoms): 97 to 438 s each on 8 vCPUs (AMD EPYC, AMD EPYC 9755, Intel Xeon).", "r²SCAN+rVV10 points of a first look at a cluster (first steps chosen on PET-MAD-S v1.6.0, corrected to them), in the DFT code, 8 runs (54 atoms): 138 to 584 s each on 8 vCPUs (AMD EPYC, AMD EPYC 9755, Intel Xeon).", "r²SCAN+rVV10 points of a first look at a cluster (first steps chosen on PET-OMat-S v1.0.0, corrected to them), in the DFT code, 6 runs (54 atoms): 168 to 757 s each on 8 vCPUs (AMD EPYC, AMD EPYC 9755, Intel Xeon).", "r²SCAN+rVV10 points that relax a cluster (first steps chosen on PET-MAD-S v1.6.0, corrected to them), in the DFT code, 2 runs (54 atoms): 112 to 343 s each on 8 vCPUs (Intel Xeon).", "r²SCAN+rVV10 points that relax a cluster, in the DFT code, 3 runs (54 atoms): 65 to 404 s each on 8 vCPUs (AMD EPYC, Intel Xeon).", "r²SCAN+rVV10 points that relax a cluster (first steps chosen on PET-OMat-S v1.0.0, corrected to them), in the DFT code, 2 runs (54 atoms): 273 to 542 s each on 8 vCPUs (AMD EPYC, Intel Xeon).", "r²SCAN+rVV10 points that relax a cluster, with the search for lower states (first steps chosen on PET-MAD-S v1.6.0, corrected to them), in the DFT code (54 atoms): 363 s on 16 vCPUs (AMD EPYC).", "r²SCAN+rVV10 points that relax a cluster, with the search for lower states, in the DFT code (54 atoms): 455 s on 16 vCPUs (AMD EPYC).", "r²SCAN+rVV10 points that relax a cluster, with the search for lower states (first steps chosen on PET-OMat-S v1.0.0, corrected to them), in the DFT code, 2 runs (54 atoms): 249 to 520 s each on 16 vCPUs (AMD EPYC, Intel Xeon).", "PBEsol points that relax a cluster, with the search for lower states (first steps chosen on PET-MAD-S v1.6.0, corrected to them), in the DFT code (54 atoms): 231 s on 16 vCPUs (AMD EPYC).", "rev-vdW-DF2 points that relax a cluster, with the search for lower states (first steps chosen on PET-MAD-S v1.6.0, corrected to them), in the DFT code (54 atoms): 483 s on 16 vCPUs (Intel Xeon).", "HSE06+D3(BJ) single point of a cluster on its slab, with the search for lower states, in the DFT code, 2 runs (54 atoms): 56 to 90 s each on one H100.", "r²SCAN+rVV10 single points of a cluster lifted off its slab, with the search for lower states, in the DFT code, 2 runs (6 atoms): 404 to 610 s each on 8 vCPUs (Intel Xeon).", "PBEsol points that relax a cluster, with the search for lower states (first steps chosen on PET-OMat-S v1.0.0, corrected to them), in the DFT code (54 atoms): 148 s on 16 vCPUs (AMD EPYC).", "rev-vdW-DF2 points that relax a cluster, with the search for lower states (first steps chosen on PET-OMat-S v1.0.0, corrected to them), in the DFT code (54 atoms): 414 s on 16 vCPUs (Intel Xeon)."]}